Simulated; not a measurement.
{"formula": "Al2GeO4", "space_group": "Ama2", "property": "infrared spectrum", "method": {"name": "r²SCAN, from the harmonic vibrations at Γ and the Born charges", "program": "dft", "known_error": "In our tests of r²SCAN on 200 measured infrared and Raman lines of 41 crystals, half of the frequencies were within 1.6% and nine in ten within 7%, soft ones worst, but no intensity was compared with a measurement."}, "notes": ["By symmetry, the optical modes are 9A2, seen in Raman spectra alone; and 10A1 + 9B1 + 11B2, seen in both Raman and infrared spectra.", "Only a few kinds of bond are examined in naming a mode's motion, so it may also stretch others.", "The lines are at their harmonic, transverse frequencies. Stability away from Γ wasn't calculated. Intensities are areas, averaged over directions and for a mole of the formula as it's written. A relative one has the largest as 100, and is null where symmetry forbids the line. Brackets give the direction of the field that is absorbed. Only the main shares of the kinetic energy are given.", "The remaining notes are on the crystal's structure and ground state.", "The gap in r²SCAN is typically 20 to 30% too narrow, by our tests."], "caution": "Some of these results are doubtful; see the notes after them.", "structure": {"cell": {"a": 8.102, "b": 9.571, "c": 4.963}, "sites": [["Al", "8c", 0.0522, 0.1677, 0], ["Ge", "4b", 0.25, 0.0825, 0.4914], ["O", "4a", 0, 0, 0.0708], ["O", "4b", 0.25, 0.1882, 0.1622], ["O", "8c", 0.0763, 0.2042, 0.6511]], "relaxed_in": "r²SCAN", "starting_structure": "a guess, made by putting other elements into another crystal's structure, and relaxing or resizing it with learned potentials"}, "values": {"infrared_active_lines": 30, "strongest_line_cm-1": 606, "its_intensity_km_per_mol": 764, "total_intensity_km_per_mol": 5046, "highest_polar_longitudinal_frequency_cm-1": 1088, "lines": [{"frequency_cm-1": 65, "symmetry": "B1 (∥ a)", "relative_intensity": 0, "raman_active": true, "kinetic_energy": "O 54%, Al 38%"}, {"frequency_cm-1": 124, "symmetry": "B2 (∥ b)", "relative_intensity": 1, "raman_active": true, "kinetic_energy": "Ge 57%, O 38%"}, {"frequency_cm-1": 137, "symmetry": "A1 (∥ c)", "relative_intensity": 5, "raman_active": true, "kinetic_energy": "Ge 68%, O 30%"}, {"frequency_cm-1": 145, "symmetry": "A2", "relative_intensity": null, "raman_active": true, "kinetic_energy": "O 78%, Al 22%"}, {"frequency_cm-1": 161, "symmetry": "B2 (∥ b)", "relative_intensity": 0, "raman_active": true, "kinetic_energy": "O 56%, Ge 30%"}, {"frequency_cm-1": 174, "symmetry": "A2", "relative_intensity": null, "raman_active": true, "kinetic_energy": "Ge 91%"}, {"frequency_cm-1": 177, "symmetry": "B1 (∥ a)", "relative_intensity": 24, "raman_active": true, "kinetic_energy": "O 60%, Ge 35%"}, {"frequency_cm-1": 208, "symmetry": "A1 (∥ c)", "relative_intensity": 11, "raman_active": true, "kinetic_energy": "Ge 48%, O 47%"}, {"frequency_cm-1": 217, "symmetry": "A2", "relative_intensity": null, "raman_active": true, "kinetic_energy": "O 79%, Al 19%"}, {"frequency_cm-1": 230, "symmetry": "B2 (∥ b)", "relative_intensity": 1, "raman_active": true, "kinetic_energy": "Ge 42%, O 35%, Al 23%"}, {"frequency_cm-1": 271, "symmetry": "A1 (∥ c)", "relative_intensity": 0, "raman_active": true, "kinetic_energy": "O 60%, Ge 21%, Al 19%"}, {"frequency_cm-1": 289, "symmetry": "A2", "relative_intensity": null, "raman_active": true, "kinetic_energy": "Al 70%, O 28%"}, {"frequency_cm-1": 301, "symmetry": "B1 (∥ a)", "relative_intensity": 3, "raman_active": true, "kinetic_energy": "O 46%, Al 37%, Ge 17%"}, {"frequency_cm-1": 325, "symmetry": "A1 (∥ c)", "relative_intensity": 18, "raman_active": true, "kinetic_energy": "O 93%"}, {"frequency_cm-1": 330, "symmetry": "B2 (∥ b)", "relative_intensity": 2, "raman_active": true, "kinetic_energy": "O 60%, Al 29%"}, {"frequency_cm-1": 331, "symmetry": "A2", "relative_intensity": null, "raman_active": true, "kinetic_energy": "O 66%, Al 34%"}, {"frequency_cm-1": 349, "symmetry": "B1 (∥ a)", "relative_intensity": 19, "raman_active": true, "kinetic_energy": "O 71%, Al 28%"}, {"frequency_cm-1": 373, "symmetry": "B2 (∥ b)", "relative_intensity": 2, "raman_active": true, "kinetic_energy": "O 88%"}, {"frequency_cm-1": 387, "symmetry": "A1 (∥ c)", "relative_intensity": 2, "raman_active": true, "kinetic_energy": "O 67%, Al 24%"}, {"frequency_cm-1": 433, "symmetry": "B2 (∥ b)", "relative_intensity": 12, "raman_active": true, "kinetic_energy": "O 59%, Al 34%"}, {"frequency_cm-1": 442, "symmetry": "A1 (∥ c)", "relative_intensity": 22, "raman_active": true, "kinetic_energy": "Al 53%, O 42%"}, {"frequency_cm-1": 451, "symmetry": "B1 (∥ a)", "relative_intensity": 20, "raman_active": true, "kinetic_energy": "Al 57%, O 42%"}, {"frequency_cm-1": 499, "symmetry": "B2 (∥ b)", "relative_intensity": 38, "raman_active": true, "kinetic_energy": "O 71%, Al 17%"}, {"frequency_cm-1": 515, "symmetry": "A2", "relative_intensity": null, "raman_active": true, "kinetic_energy": "O 73%, Al 25%"}, {"frequency_cm-1": 544, "symmetry": "A1 (∥ c)", "relative_intensity": 86, "raman_active": true, "kinetic_energy": "O 53%, Al 47%", "motion": "stretches Al–O"}, {"frequency_cm-1": 577, "symmetry": "B2 (∥ b)", "relative_intensity": 0, "raman_active": true, "kinetic_energy": "Al 60%, O 39%", "motion": "stretches Al–O"}, {"frequency_cm-1": 579, "symmetry": "A1 (∥ c)", "relative_intensity": 2, "raman_active": true, "kinetic_energy": "O 81%"}, {"frequency_cm-1": 606, "symmetry": "B1 (∥ a)", "relative_intensity": 100, "raman_active": true, "kinetic_energy": "Al 56%, O 44%", "motion": "stretches Al–O"}, {"frequency_cm-1": 640, "symmetry": "A2", "relative_intensity": null, "raman_active": true, "kinetic_energy": "Al 81%, O 19%", "motion": "stretches Al–O"}, {"frequency_cm-1": 654, "symmetry": "A1 (∥ c)", "relative_intensity": 34, "raman_active": true, "kinetic_energy": "Al 80%, O 20%", "motion": "stretches Al–O"}, {"frequency_cm-1": 695, "symmetry": "B2 (∥ b)", "relative_intensity": 8, "raman_active": true, "kinetic_energy": "O 70%, Al 30%", "motion": "stretches Al–O"}, {"frequency_cm-1": 724, "symmetry": "B1 (∥ a)", "relative_intensity": 18, "raman_active": true, "kinetic_energy": "O 87%", "motion": "stretches Al–O"}, {"frequency_cm-1": 741, "symmetry": "A2", "relative_intensity": null, "raman_active": true, "kinetic_energy": "O 72%, Al 28%", "motion": "stretches Al–O"}, {"frequency_cm-1": 747, "symmetry": "B1 (∥ a)", "relative_intensity": 37, "raman_active": true, "kinetic_energy": "O 84%, Al 16%", "motion": "stretches Al–O"}, {"frequency_cm-1": 770, "symmetry": "A1 (∥ c)", "relative_intensity": 52, "raman_active": true, "kinetic_energy": "O 74%, Al 26%", "motion": "stretches Al–O"}, {"frequency_cm-1": 786, "symmetry": "B2 (∥ b)", "relative_intensity": 62, "raman_active": true, "kinetic_energy": "O 71%, Al 29%", "motion": "stretches Al–O"}, {"frequency_cm-1": 795, "symmetry": "A2", "relative_intensity": null, "raman_active": true, "kinetic_energy": "O 80%, Al 19%", "motion": "stretches Al–O"}, {"frequency_cm-1": 1012, "symmetry": "B1 (∥ a)", "relative_intensity": 5, "raman_active": true, "kinetic_energy": "O 80%, Al 20%", "motion": "stretches Al–O"}, {"frequency_cm-1": 1022, "symmetry": "B2 (∥ b)", "relative_intensity": 75, "raman_active": true, "kinetic_energy": "O 80%, Al 20%", "motion": "stretches Al–O"}]}, "ground_state": {"method": "r²SCAN", "program": "dft", "energy_above_hull_meV_per_atom": 139, "magnetic_order": "none"}, "notes_on_the_results": {"notes": ["The second strongest line, at 544 cm⁻¹, is 86% as strong as the strongest, so a small error could make them change places.", "The Born charges, as means over directions and each element's atoms, are 2.73 for Al, 2.41 for Ge and −1.97 for O. A line's dipole needn't follow from the mean Born charges, since their principal values run from −2.98 to −1.04 for O."]}, "run_times": {"this_property": ["r²SCAN DFPT Γ-point phonons, permittivity and Born charges with their ground state (14 atoms, 48 k-points, further k-points of its own for the field's response): 27 s on 16 vCPUs (AMD EPYC)."]}}